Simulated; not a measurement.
{"reaction": "CrO2Cl2 + H2 → Cr(OH)2Cl2", "what": "[3+2] addition in the gas: the H–H bond of H2 splits between two oxo ligands, which reduces the Cr.", "about": "One reaction of two uncharged molecules in the gas. The first is a precursor for atomic layer or chemical vapour deposition, a fragment of one or the product of its earlier exchanges, and the other a co-reactant, etchant, by-product or radical that it may meet. Such reactions run where doses overlap, and are only analogues of those on a surface. The reaction was listed by rule, so the same pair may react faster in another way, and its molecules may never have been made. Each is taken as a monomer, though some, such as BH3 and many of Al's, dimerise. Formulas show which atoms are joined, and no multiple bonds.", "method": {"program": "PySCF 2.15.1, in Gaussian basis sets with density fitting. Elements beyond Kr have scalar-relativistic core potentials, and lighter ones no relativity.", "search": "The learned potential OrbMol-v2 searched each molecule's shapes, conformers and spins. It sought the path from random guesses with the bonds half made, and by drawing the free molecules together, and followed each saddle down on both sides. Isomers of one complex are taken to interconvert freely.", "structures": "The lowest few forms of each molecule and the lowest path's saddles were relaxed in ωB97X-D3(BJ), in def2-TZVP with def2-SVP on C and H. So were that path's intermediates, and the reactants' complex and the deepest one where the potential binds them by over 34 kJ/mol, in one whole spin. That functional also gave the harmonic vibrations (by finite differences), the dipoles, the Mayer bond orders and the Hirshfeld charges, whose free atoms are spherical, spin-restricted Hartree–Fock ones.", "energies": "Single points on those structures in def2-TZVPD, with no counterpoise correction. ωB97M-V is the main method, and each molecule has the spin that is lowest in it. Open shells are unrestricted, and so is a singlet saddle, pair's complex or molecule with a partly filled d shell, where ωB97X-D3(BJ) finds that lower. Those states were tested for stability only in that functional, from which the others start. The d⁰ molecules of Cr, Ru and Os were tested too, unless a doubt says otherwise, but are taken as open shells only where all four functionals prefer that by 8 kJ/mol or more, since exact exchange favours it. Other singlet molecules are restricted and untested. r²SCAN has no exact exchange, and usually puts barriers too low. Spin–orbit coupling is left out, but for the levels of free O, OH and halogen atoms, which are from separate first-order PBE0 runs in our DFT code.", "CCSD(T)": "On restricted Hartree–Fock orbitals with a frozen core, in def2-TZVPP, plus MP2's change on going to def2-QZVPP. It isn't extrapolated to a complete basis. Transition metals' outer s and p shells, and the d shells of Ga to Br and In to I, are correlated in these valence bases with no counterpoise correction, which overbinds their saddles and complexes (by up to 26 kJ/mol, or 39%, in a few tests in MP2).", "thermal_terms": "Ideal gases at 1 bar, of rigid rotors with unscaled harmonic vibrations, each in one conformer. The entropy of modes under about 100 cm⁻¹ is damped by Grimme's formula. All the methods share these terms.", "rates": "Transition-state theory from the free reactants over each saddle, with Eckart's tunnelling. That is in series with their meeting, as hard spheres 5 Å across, and with the products' parting, by detailed balance with such a meeting (or for a single product, with its falling apart at kT/h). They're forward rates, in the limit of high pressure, with any complex in a steady state. An error of 10 kJ/mol changes one eightfold at 300 °C. The shared entropies' error can be tenfold too, and isn't in the spread."}, "known_errors": ["Against measurements on small molecules, ωB97M-V missed three of our five marks. Its reaction enthalpies are off by 7 kJ/mol on average (8%) in 27 cases with no transition metal, which passed, and by 20 (24%) in 14 with one, which missed. Its 16 rates of abstraction are off threefold on average, which passed. Its 12 other rates are off twentyfold, and their changes between like cases by 106%, which missed. The worst are its only two of transition metals: Ti(NMe2)4 with NH3 is ten million times too slow, for no known reason, and Fe(CO)4 with H2, which changes spin, 20,000 times too fast. Its 20 activation energies are off by 7 kJ/mol (42%), which missed. In that order CCSD(T), which lacks that Ti case, is off by 6%, 16%, elevenfold, eightfold and 21%. Four more cases have no calculated rate. Nearly all the rates are of silanes and germanes, and none is of Mo, W, Ru, Rh or Ir, nor of an exchange between centres, a silylation, an addition to an oxo or a transfer of O.", "In 47 random cases with a rate, most of them small, a separate search from other random starts gave one over ten times higher in 1 (2%), by 300,000 times, and over ten times lower in 2.", "DFT refines only the potential's lowest saddle for a stage, unless that fails. "], "molecules": {"CrO2Cl2": {"spin": "singlet", "charges_e": ["Cr +0.70"], "dipole_D": 0.34, "symmetry_number": 2}, "H2": {"spin": "singlet", "reacting_bonds": ["H–H 0.76 Å, order 1.00"], "dipole_D": 0.0, "symmetry_number": 2}, "Cr(OH)2Cl2": {"spin": "triplet", "reacting_bonds": ["H–O 0.97 Å, order 0.92"], "charges_e": ["Cr +0.67"], "dipole_D": 1.85, "symmetry_number": 1}}, "the_parted_bond_in_the_product": "H–H 4.03 Å, order 0.00", "reaction_enthalpy_at_298_K_kJ_mol": {"ωB97M-V": -274.2, "PW6B95-D3(BJ)": -253.8, "PBE0-D3(BJ)": -257.5, "r²SCAN-D4": -160.7, "CCSD(T)": -180.8, "range": "113.5 kJ/mol, 50% of their mean size", "signs": "agree"}, "of_which_zero_point_kJ_mol": 24.1, "reaction_entropy_at_298_K_J_mol_K": -86.2, "ωB97M-V_reaction_free_energy_at_1_bar_kJ_mol": {"100 °C": -241.9, "200 °C": -233.1, "300 °C": -224.4, "400 °C": -215.7}, "paths": [{"whole_spin": "singlet", "tries": 192, "path": "The lowest found. A lower one may exist.", "stages": [{"saddle_between": "the reactants' complex and the product, by descents in DFT", "imaginary_mode_cm-1": "1662i", "enthalpy_over_the_free_reactants_at_298_K_kJ_mol": {"ωB97M-V": 127.8, "PW6B95-D3(BJ)": 123.1, "PBE0-D3(BJ)": 109.3, "r²SCAN-D4": 113.4, "CCSD(T)": 93.0, "range": "34.8 kJ/mol, 31% of their mean size", "signs": "agree"}, "of_which_zero_point_kJ_mol": 11.7, "entropy_at_298_K_J_mol_K": -126.2, "parting": ["H–H 0.96 Å, order 0.54"], "forming": ["H–O 1.39 Å, order 0.32", "H–O 1.39 Å, order 0.32"], "other_bonds_between_the_two": ["Cr–H 2.33 Å, order 0.18", "Cr–H 2.33 Å, order 0.18"], "charge_on_the_first_reactants_atoms_e": -0.1, "structure_Å": "Cr 0.00 0.00 0.00; Cl 1.20 -0.28 1.70; Cl 0.90 0.91 -1.67; O -1.34 0.75 0.38; O -0.70 -1.36 -0.41; H -2.05 -1.08 -0.20; H -2.31 -0.22 0.13"}]}, {"whole_spin": "triplet", "tries": 240, "path": "None was found, which doesn't show that the reaction is slow."}], "rates": {"whole_spin": "singlet", "caution": "Some of these results are doubtful; see the notes after them.", "°C": [100, 200, 300, 400], "log10_rate_constant_cm3_per_molecule_and_s": {"ωB97M-V": [-29.7, -26.4, -24.1, -22.4], "PW6B95-D3(BJ)": [-29.1, -25.9, -23.6, -22.0], "PBE0-D3(BJ)": [-27.2, -24.4, -22.4, -20.9], "r²SCAN-D4": [-27.7, -24.8, -22.8, -21.3], "CCSD(T)": [-24.9, -22.6, -20.9, -19.7], "range": [4.8, 3.8, 3.2, 2.7]}, "ωB97M-V_log10_chance_per_collision": [-20.9, -17.7, -15.4, -13.7], "ωB97M-V_limited_at_300_°C_by": "a saddle", "ωB97M-V_tunnelling_factor_at_the_highest_saddle": [15.0, 3.8, 2.3, 1.8], "notes_on_the_results": {"caution": ["The triplet path has no rate, and may lie lower, so the real rate may be far higher than the one given."]}}, "doubts": ["A single product has to lose its energy in collisions, so at a reactor's low pressure the rate can be far lower, or the product may fall apart in another way.", "Some of these results are doubtful; see the notes after them."], "notes_on_the_results": {"doubts": ["CCSD(T) is unsure for the singlet saddle, whose T1 diagnostic is 0.074.", "The rate is the singlet path's, which the products in their lowest spins can reach only by a change of spin. That crossing wasn't calculated, and can make it far slower, unless they can first form in that spin at little cost.", "The triplet path has no rate, and may lie lower, so the real rate may be far higher than the one given."]}, "run_times": ["search over shapes, conformers and spins, with the learned potential OrbMol-v2, 3 runs (2 to 7 atoms): 12 to 34 s each on 4 vCPUs (AMD EPYC, Intel Xeon).", "ωB97X-D3(BJ) relaxations and vibrations, and single points in four functionals, in PySCF, 2 runs (5 atoms): 191 to 1,545 s each on 8 vCPUs (AMD EPYC, Intel Xeon).", "ωB97X-D3(BJ) relaxations and vibrations, and single points in four functionals, in PySCF (2 atoms): 8 s on 4 vCPUs (AMD EPYC).", "ωB97X-D3(BJ) relaxations and vibrations, and single points in four functionals, in PySCF (7 atoms): 1,607 s on 16 vCPUs (AMD EPYC).", "search for a reaction's path, with the learned potential OrbMol-v2, 4 runs (7 atoms): 80 to 217 s each on 16 vCPUs (AMD EPYC, Intel Xeon).", "ωB97X-D3(BJ) saddle search and vibrations, and single points in four functionals, in PySCF (7 atoms): 708 s on 8 vCPUs (AMD EPYC).", "CCSD(T) in a triple-zeta basis, and MP2 in that and a quadruple-zeta one, in PySCF, 2 runs (5 to 7 atoms): 278 to 490 s each on 8 vCPUs (AMD EPYC).", "CCSD(T) in a triple-zeta basis, and MP2 in that and a quadruple-zeta one, in PySCF (2 atoms): 4 s on 4 vCPUs (AMD EPYC).", "CCSD(T) in a triple-zeta basis, and MP2 in that and a quadruple-zeta one, in PySCF (7 atoms): 2,396 s on 16 vCPUs (AMD EPYC)."]}